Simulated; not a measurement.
{"material": "Fd-3m ZrMo₂(110) on Fm-3m CsH(110)", "family": "metals on semiconductors and insulators", "design": {"substrate": "CsH", "film": "ZrMo2", "fit": 1}, "method": "One abrupt interface between two stoichiometric slabs in vacuum, at 0 K, with the film strained to the substrate. Indices are on the axes of each space group's standard setting. Each crystal was relaxed beforehand in r²SCAN+rVV10 in VASP. The learned potential PET-MAD ranked its faces and endings, and with D3 chose the arrangement, and but for magnetic metals and some other magnets set the film's thinning and inner displacements and each slab's far face, which DFT holds as they are. r²SCAN+rVV10 in our DFT code (PAW, 480 eV, dipole correction) relaxed up to 6 Å on each side of the interface, and the same atoms of each slab alone, for up to three pairs of endings. The values are those of the pair with the highest work of separation less the cost of its two cuts, which is the potential's less what the bare slabs gain in DFT. Band edges are those of the unstrained bulk crystals in HSE06, plus any spin–orbit shift from r²SCAN in VASP, lined up by the atoms' potentials in each slab's middle, and followed to the interface along any field there.", "check_against_measurements": {"summary": "The barriers were compared with published measurements on 249 pairs, whatever face was measured and with a pair's two barriers related by its measured gap, and were 0.45 eV off for electrons and 0.53 for holes (root mean square), with the largest misses on wide gaps. Their differences between two substrates under one metal beat predicting none, though for electrons only narrowly without the gaps of over 5 eV, but those between two metals on one substrate didn't: they were 0.44 eV off against 0.38, though 70% of those measured at 0.2 eV or more had the right sign. The works were compared with those of 62 pairs, mostly from liquid drops on ceramics or glass and then raised by 28% (the median by which the solid metals' calculated surface energies exceed their liquids' measured surface tensions), and were 0.76 J/m² too high on average, most of all on nitrides, SiC and diamond, and their differences were worse than predicting none (1.04 against 0.54 J/m²). The dipole is unchecked. Where two metals' barriers were calculated to differ by 0.65 eV or more, the measured difference was typically a third of that, so a ranking of metals is the calculation's, and may not hold in real contacts. The 25 electron barriers that were calculated at 0.6 eV or less, with 1.5 eV or more for holes, were 0.5 eV too low on average. About a fifth of the library was added after this comparison: most of its magnets, ordered alloys and semimetals, every crystal of over 24 atoms, and those with Pr, Nd or a noble gas. Eleven electron barriers with those metals, seven of them Cr's, were then 0.77 eV off, or 0.43 without Cr on BN, which was 2.2 eV too low. Three more were stopped unfinished.", "properties": {"electron barrier": {"bar": "missed, with an error in a change of substrate of 0.63 eV, against a bar of 0.40 and 1.31 for predicting no change", "least_change_taken_as_resolved": "0.65 eV"}, "hole barrier": {"bar": "missed, with an error in a change of substrate of 0.80 eV, against a bar of 0.40 and 1.71 for predicting no change", "least_change_taken_as_resolved": "0.8 eV"}}, "failed": {"a barrier's change between two metals on one substrate": "an error of 0.44 eV, against a bar of 0.40 and 0.38 for predicting no change", "work of separation": "an error in a change of 1.04 J/m², against a bar of 0.45 and 0.54 for predicting no change"}}, "known_limit": "Against measurements of liquid metals on crystals with a gap, this method's works of separation did worse than predicting no change. They are those of ideal, clean faces, and can be many times the measured ones, above all on diamond, SiC and nitrides. Our DFT code often warns that a k-mesh, which is shifted off Γ, lacks the crystal's symmetry. For 107 bulk crystals with that warning, the HSE06 gaps were within 0.1 eV of VASP's. Its effect on the slabs is untested.", "warnings": ["Nothing tests how far the two crystals would react in time, or whether this interface could be grown. Other faces, endings or oxygen contents can give very different values."], "caution": "Some of these results are doubtful; see the notes after them.", "substrate": {"formula": "CsH", "space_group": "Fm-3m", "lattice_lengths_A": [6.315, 6.315, 6.315], "face": "(110)", "cells_in_the_ending": 1, "outer_planes_before_relaxing": "CsH, CsH at 2.2 Å", "on_the_relaxed_bare_face": "each element's outermost atom lies at a depth of 0.0 Å for Cs and 0.2 Å for H", "hse06_gap_eV": 3.22, "r2scan_rvv10_gap_without_spin_orbit_coupling_eV": 2.56, "spin_orbit_coupling_included": true, "bare_ionisation_energy_eV": 3.54, "bare_electron_affinity_eV": 0.32}, "film": {"formula": "ZrMo2", "space_group": "Fd-3m", "lattice_lengths_A": [7.587, 7.587, 7.587], "face": "(110)", "cells_in_the_ending": 1, "outer_planes_before_relaxing": "Zr₂Mo₂, Mo₂ at 1.3 Å, Zr₂Mo₂ at 2.7 Å", "on_the_relaxed_bare_face": "each element's outermost atom lies at a depth of 0.0 Å for Mo and 0.0 Å for Zr", "note": "The lattice lengths are the unstrained crystal's, and the bare levels the strained film's.", "bare_work_function_eV": 3.89}, "fit": "2 cells of ZrMo₂(110) on 3 of CsH(110), with [001] along [1-1-2], in 84.6 Å² and 114 atoms; the film is strained by +1.9% and +1.9% in the plane and −1.8% along its normal", "values": {"electron_barrier_eV": 0.46, "hole_barrier_eV": 2.76, "work_of_separation_J_per_m2": 1.34, "shortest_distance_across_A": 2.0, "interface_dipole_eV": 3.11}, "standard_errors": {}, "definitions": {"electron_barrier_eV": "The substrate's conduction edge less the Fermi level.", "hole_barrier_eV": "The Fermi level less the substrate's valence edge.", "work_of_separation_J_per_m2": "The energy to part the interface into two relaxed slabs, with the film still strained.", "shortest_distance_across_A": "The shortest distance between an atom of the substrate and one of the film.", "interface_dipole_eV": "How far joining raises the film's levels against the substrate's, from where a common vacuum level puts them."}, "search": ["the learned potential PET-MAD, with D3's dispersion, relaxed 30 placings of 3 pairs of endings, and has a work of separation of 1.28 J/m² for this one", "CsH ends, before relaxing and in one cell of its face, in CsH, CsH at 2.2 Å", "ZrMo₂ ends, before relaxing and in one cell of its face, in Zr₂Mo₂, Mo₂ at 1.3 Å, Zr₂Mo₂ at 2.7 Å"], "other_endings": ["in the same DFT with ZrMo₂ ending in Mo, Zr₂Mo₂ at 1.3 Å, Mo₂ at 2.7 Å (the cut goes through a plane of Mo₂, and leaves it partly filled, with Mo), which ranks 0.10 J/m² behind: electron barrier 0.55 eV, hole barrier 2.68 eV, dipole +3.25 eV and work of separation 1.25 J/m², with a bare work function of 4.11 eV for ZrMo₂ and Mo–H nearest across (its joined cell's furthest atom, of H, moved 2.36 Å; less sure, for a rearranged joined cell)", "in the same DFT with ZrMo₂ ending in Mo₂, Zr₂Mo₂ at 1.3 Å, Mo₂ at 2.7 Å, which ranks 0.20 J/m² behind: electron barrier 0.49 eV, hole barrier 2.74 eV, dipole +3.09 eV and work of separation 1.17 J/m², with a bare work function of 3.90 eV for ZrMo₂ and Mo–H nearest across (its joined cell's furthest atom, of H, moved 3.05 Å; less sure, for a rearranged joined cell and the start of a reaction or of mixing)"], "bonding": "shortest distance across 2.00 Å (Mo–H, the film's atom first); contacts within 1.17 times their covalent radii and 0.7 Å of both atoms' shortest: Mo–H 2.4 per nm² at 2.00–2.02 Å, Zr–H 5.9 per nm² at 2.10–2.27 Å, Mo–Cs 5.9 per nm² at 3.57–4.08 Å", "structure": {"cell_A": [[4.465, 6.315, 0.0], [-8.93, 6.315, 0.0], [0.0, 0.0, 44.8]], "symbols": "Cs H Cs H Cs H Cs H Cs H Cs H Cs H Cs H Cs H Cs H Cs H Cs H Cs H Cs H Cs H Cs H Cs H Cs H Cs H Cs H Cs H Cs H Cs H Cs H Cs H Cs H Cs H Mo Mo Zr Zr Mo Mo Mo Mo Zr Zr Mo Mo Mo Mo Zr Zr Mo Mo Mo Mo Zr Zr Mo Mo Mo Mo Zr Zr Mo Mo Mo Mo Zr Zr Mo Mo Mo Mo Zr Zr Mo Mo Mo Mo Zr Zr Mo Mo Mo Mo Zr Zr Mo Mo Mo Mo Zr Zr Mo Mo", "substrate_atoms": 54, "positions_from_the_learned_potential_A": [[-4.47, 6.31, 6.59], [-4.47, 9.47, 6.78], [-2.22, 9.48, 8.82], [-2.24, 6.32, 8.69], [-4.47, 6.31, 11.06], [-4.47, 9.47, 11.06], [-2.23, 9.47, 13.29], [-2.23, 6.31, 13.29], [-4.47, 6.31, 15.53], [-4.47, 9.47, 15.53], [-2.23, 9.47, 17.76], [-2.23, 6.31, 17.76], [-4.43, 6.32, 19.83], [-4.46, 9.53, 20.19], [-2.22, 9.57, 22.32], [-2.26, 6.29, 21.99], [-4.32, 6.78, 24.01], [-4.44, 10.23, 25.14], [4.46, 6.31, 6.59], [-0.0, 3.15, 6.78], [-6.69, 9.48, 8.82], [-6.7, 6.32, 8.69], [-0.0, 0.0, 11.06], [-0.0, 3.16, 11.06], [2.23, 3.16, 13.29], [-6.7, 6.31, 13.29], [-0.0, 0.0, 15.53], [0.0, 3.16, 15.53], [2.23, 3.16, 17.76], [-6.7, 6.31, 17.76], [0.02, 0.07, 19.86], [-0.07, 3.18, 20.81], [-6.42, 9.48, 22.47], [-6.57, 6.37, 22.02], [0.07, 0.28, 23.82], [-1.47, 2.64, 25.42], [-0.0, 6.31, 6.59], [-0.0, 9.47, 6.78], [-2.22, 3.16, 8.82], [2.23, 6.32, 8.69], [-0.0, 6.31, 11.06], [-0.0, 9.47, 11.06], [-2.23, 3.16, 13.29], [2.23, 6.31, 13.29], [-0.0, 6.31, 15.53], [-4.47, 3.16, 15.53], [-2.23, 3.16, 17.76], [2.23, 6.31, 17.76], [-0.02, 6.28, 19.83], [-0.06, 9.44, 20.15], [-2.65, 2.99, 22.52], [2.19, 6.25, 22.02], [-0.06, 5.53, 23.76], [-2.19, 8.68, 25.25], [-4.45, 7.93, 38.2], [-4.37, 3.32, 38.21], [-2.74, 10.35, 37.05], [-1.61, 7.22, 37.05], [-4.4, 5.62, 37.14], [-6.64, 7.2, 37.14], [-4.42, 3.24, 35.81], [-4.39, 8.02, 35.81], [-2.74, 5.62, 34.52], [-6.08, 5.64, 34.52], [-4.41, 10.36, 34.49], [-2.17, 8.78, 34.49], [-4.41, 8.0, 33.19], [-4.41, 3.26, 33.19], [-2.74, 10.36, 31.87], [-1.62, 7.21, 31.88], [-4.41, 5.62, 31.87], [-6.64, 7.21, 31.87], [-4.42, 3.24, 30.57], [-4.41, 8.01, 30.57], [-2.74, 5.61, 29.29], [-6.1, 5.62, 29.28], [-4.41, 10.35, 29.2], [-2.19, 8.78, 29.23], [-4.47, 7.95, 27.94], [-4.4, 3.27, 27.93], [-2.79, 10.27, 26.62], [-1.71, 7.26, 26.78], [-4.39, 5.47, 26.95], [-6.78, 7.25, 26.84], [0.01, 4.77, 38.2], [0.1, 0.16, 38.21], [1.72, 7.2, 37.05], [2.85, 4.06, 37.05], [0.06, 2.47, 37.14], [-2.17, 4.04, 37.14], [0.04, 0.08, 35.81], [0.07, 4.86, 35.81], [1.72, 2.46, 34.52], [-1.61, 2.48, 34.52], [0.06, 7.2, 34.49], [2.29, 5.63, 34.49], [0.05, 4.84, 33.19], [0.06, 0.1, 33.19], [1.73, 7.2, 31.87], [2.85, 4.05, 31.88], [0.06, 2.47, 31.87], [-2.18, 4.05, 31.87], [0.04, 0.09, 30.56], [0.07, 4.86, 30.55], [1.72, 2.47, 29.28], [-1.58, 2.51, 29.27], [0.07, 7.2, 29.2], [2.31, 5.62, 29.19], [0.07, 4.84, 27.84], [-8.83, 6.43, 27.89], [1.82, 7.28, 26.82], [-6.02, 10.29, 26.69], [0.06, 2.61, 26.71], [-2.11, 4.03, 26.72]], "relaxed_positions_A": [[-4.47, 6.31, 6.59], [-4.47, 9.47, 6.78], [-2.22, 9.48, 8.82], [-2.24, 6.32, 8.69], [-4.47, 6.31, 11.06], [-4.47, 9.47, 11.06], [-2.23, 9.47, 13.29], [-2.23, 6.31, 13.29], [-4.47, 6.31, 15.53], [-4.47, 9.47, 15.53], [-2.23, 9.47, 17.76], [-2.23, 6.31, 17.76], [-4.4, 6.32, 19.9], [-4.44, 9.49, 20.23], [-2.04, 9.56, 22.39], [-2.12, 6.38, 21.96], [-4.49, 6.84, 23.88], [-4.45, 9.55, 25.33], [4.46, 6.31, 6.59], [-0.0, 3.15, 6.78], [-6.69, 9.48, 8.82], [-6.7, 6.32, 8.69], [0.0, 0.0, 11.06], [0.0, 3.16, 11.06], [2.23, 3.16, 13.29], [-6.7, 6.31, 13.29], [0.0, 0.0, 15.53], [0.0, 3.16, 15.53], [2.23, 3.16, 17.76], [-6.7, 6.31, 17.76], [-0.05, 0.02, 19.89], [-0.03, 3.19, 20.07], [-6.85, 9.46, 22.24], [-6.7, 6.34, 21.82], [0.06, -0.36, 23.9], [-1.64, 1.76, 25.67], [-0.0, 6.31, 6.59], [-0.0, 9.47, 6.78], [-2.22, 3.16, 8.82], [2.23, 6.32, 8.69], [0.0, 6.31, 11.06], [0.0, 9.47, 11.06], [-2.23, 3.16, 13.29], [2.23, 6.31, 13.29], [0.0, 6.31, 15.53], [-4.47, 3.16, 15.53], [-2.23, 3.16, 17.76], [2.23, 6.31, 17.76], [0.0, 6.36, 19.84], [0.05, 9.49, 20.13], [-2.2, 3.23, 22.53], [2.17, 6.33, 21.96], [0.02, 6.41, 23.94], [-2.2, 7.94, 25.36], [-4.46, 7.16, 38.21], [-4.37, 2.55, 38.22], [-2.75, 9.58, 37.06], [-1.62, 6.45, 37.06], [-4.41, 4.85, 37.15], [-6.65, 6.43, 37.15], [-4.43, 2.47, 35.82], [-4.4, 7.24, 35.82], [-2.75, 4.85, 34.53], [-6.08, 4.87, 34.53], [-4.41, 9.59, 34.5], [-2.18, 8.01, 34.5], [-4.42, 7.22, 33.2], [-4.42, 2.49, 33.2], [-2.75, 9.59, 31.88], [-1.63, 6.44, 31.89], [-4.42, 4.85, 31.88], [-6.65, 6.43, 31.88], [-4.42, 2.48, 30.6], [-4.42, 7.22, 30.59], [-2.77, 4.83, 29.29], [-6.1, 4.83, 29.27], [-4.42, 9.6, 29.24], [-2.21, 8.0, 29.26], [-4.49, 7.14, 27.94], [-4.41, 2.47, 27.96], [-2.77, 9.51, 26.69], [-1.77, 6.47, 26.8], [-4.38, 4.68, 26.72], [-6.63, 6.33, 26.83], [0.01, 4.0, 38.21], [0.09, -0.61, 38.22], [1.72, 6.43, 37.06], [2.85, 3.29, 37.06], [0.05, 1.7, 37.15], [-2.18, 3.27, 37.15], [0.04, -0.69, 35.82], [0.06, 4.09, 35.82], [1.72, 1.69, 34.53], [-1.62, 1.71, 34.53], [0.05, 6.43, 34.5], [2.28, 4.86, 34.5], [0.05, 4.07, 33.2], [0.05, -0.67, 33.2], [1.72, 6.43, 31.88], [2.84, 3.28, 31.89], [0.05, 1.7, 31.88], [-2.19, 3.28, 31.88], [0.05, -0.67, 30.58], [0.04, 4.07, 30.58], [1.73, 1.69, 29.28], [-1.61, 1.73, 29.3], [0.05, 6.41, 29.25], [2.3, 4.86, 29.25], [-0.0, 4.02, 27.88], [-8.82, 5.73, 27.9], [1.79, 6.47, 26.9], [-6.04, 9.53, 26.76], [0.05, 1.84, 26.75], [-2.23, 3.42, 26.66]], "largest_force_eV_per_A": 0.02}, "notes_on_the_results": {"warnings": ["The joined cell has rearranged, moving an atom of H in CsH by 2.8 Å, and another search could end elsewhere."]}, "run_times": ["structure search with the learned potential PET-MAD and D3 (114 atoms): 332 s on 16 vCPUs (AMD EPYC).", "r²SCAN+rVV10 potentials and edges of a bulk crystal in our DFT code (2 atoms): 3 s on 16 vCPUs (AMD EPYC).", "HSE06 band edges of a bulk crystal in our DFT code (2 atoms): 4 s on 16 vCPUs (AMD EPYC).", "r²SCAN+rVV10 relaxation of a slab in our DFT code, 9 runs (54 to 114 atoms): 18 to 835 s each on 16 vCPUs (AMD EPYC, Intel Xeon).", "r²SCAN+rVV10 single point of a slab in our DFT code, 7 runs (54 to 114 atoms): 24 to 250 s each on 16 vCPUs (AMD EPYC, Intel Xeon)."]}